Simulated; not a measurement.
{"formula": "Bi3NbO7", "space_group": "P-1", "property": "elastic stiffness", "method": {"name": "r²SCAN, from the stresses under strains of about 1% with the atoms relaxed, at 0 K", "program": "dft", "known_error": "In our tests of r²SCAN on semiconductors and insulators without moments, the bulk modulus was typically 6% from the measured one (167 crystals), and the shear modulus 4%, mostly too high (57)."}, "notes": ["The constants are the independent ones, in Voigt's notation, with x along a and y in the plane of a and b.", "The first three moduli are a polycrystal's, as Hill's means of Reuss's and Voigt's bounds, and they give the sound speeds and the Debye temperature. The hydrostatic bulk modulus is a single crystal's, in the limit of zero pressure. The minimum conductivity is Cahill's estimate of what vibrations alone would carry in the same solid fully disordered, at high temperature, and isn't the crystal's.", "An elastically stable crystal can still have unstable vibrations.", "The values leave out spin–orbit coupling.", "The remaining notes are on the crystal's structure and ground state.", "With spin–orbit coupling a gap in r²SCAN is usually too narrow, so it needn't be nearer the real one than the gap without."], "values": {"bulk_modulus_GPa": 84.1, "shear_modulus_GPa": 49.0, "young_modulus_GPa": 123, "poisson_ratio": 0.26, "elastically_stable": true, "elastic_constants_GPa": {"C11": 156, "C12": 39.0, "C13": 50.2, "C22": 123, "C23": 69.3, "C33": 211, "C44": 50.5, "C55": 65.6, "C66": 38.8, "C14": 5.6, "C15": -2.6, "C16": -12.9, "C24": 5.9, "C25": -6.2, "C26": -10.4, "C34": 28.3, "C35": 3.9, "C36": -13.7, "C45": -18.8, "C46": -1.5, "C56": 8.5}, "density_g_per_cm3": 8.43, "hydrostatic_bulk_modulus_GPa": 78.5, "bulk_modulus_bounds_GPa": [78.5, 89.7], "shear_modulus_bounds_GPa": [44.9, 53.1], "universal_anisotropy_index": 1.1, "bulk_over_shear_modulus": 1.72, "young_moduli_along_x_y_z_GPa": [137, 95.2, 149], "linear_compressibilities_along_x_y_z_per_TPa": [4.62, 5.75, 2.38], "longitudinal_sound_speed_km_per_s": 4.21, "transverse_sound_speed_km_per_s": 2.41, "mean_sound_speed_km_per_s": 2.68, "debye_temperature_K": 324, "minimum_lattice_thermal_conductivity_W_per_m_K": 0.83}, "structure": {"cell": {"a": 6.657, "b": 6.966, "c": 7.64, "alpha": 73.15, "beta": 88.9, "gamma": 75.6}, "sites": [["Bi", "2i", 0.2599, 0.4884, 0.3805], ["Bi", "2i", 0.2657, 0.5389, 0.8719], ["Bi", "2i", 0.4841, 0.0148, 0.7569], ["Nb", "1a", 0, 0, 0], ["Nb", "1b", 0, 0, 0.5], ["O", "2i", 0.0924, 0.9295, 0.7684], ["O", "2i", 0.1036, 0.6978, 0.1264], ["O", "2i", 0.0972, 0.697, 0.5278], ["O", "2i", 0.2752, 0.0392, 0.4337], ["O", "2i", 0.2753, 0.0501, 0.0331], ["O", "2i", 0.4736, 0.3819, 0.689], ["O", "2i", 0.4725, 0.3343, 0.1292]], "relaxed_in": "r²SCAN", "starting_structure": "a guess, made by putting other elements into another crystal's structure, and relaxing or resizing it with learned potentials"}, "ground_state": {"method": "r²SCAN", "program": "dft", "energy_above_hull_meV_per_atom": 0, "magnetic_order": "none"}, "notes_on_the_results": {"notes": ["The remaining notes are on the crystal's structure and ground state.", "Without spin–orbit coupling, a wide gap in r²SCAN of an oxide of Bi is typically within about 10% of the measured edge of absorption."]}, "run_times": {"this_property": ["r²SCAN relaxation in a fixed cell for the elastic constants, 13 runs (22 atoms, 72 k-points): from 15 s (1 step) to 90 s (6 steps) on 16 vCPUs, summing to 8.7 min."]}}